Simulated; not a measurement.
{"material": "amorphous Al₅₈Si₄₂ oxynitride with 24% N", "family": "silicate, aluminate and oxynitride glasses", "design": {"Al": 58, "Mg": 0, "Sr": 0, "La": 0, "Y": 0, "Sc": 0, "Ta": 0, "Ti": 0, "nitrogen": 24}, "nominal_atomic_percent": {"Al": 22.95, "Si": 16.62, "O": 45.92, "N": 14.5}, "method": "One small cell of this glass, which a learned potential quenched from the melt. r²SCAN in the DFT code relaxed the atoms without spin, in a cell whose volume the potential had set, and HSE06 was run on the result. A gap lies between a cell's highest filled and lowest empty levels at Γ, so tail and defect states count. The formation energy is from the elements' crystals and O₂ and N₂ molecules, with no correction. The quench is many orders of magnitude faster than any real melt's, and the glass has no hydrogen or pores, so a deposited film may be denser or lighter. This composition may crystallise, unmix or lose nitrogen when it is really melted.", "check_against_measurements": "None of these values has been checked against measurements.", "atoms_in_the_cell": {"Al": 19, "N": 11, "O": 38, "Si": 13}, "shows_crystalline_order": false, "formation_energy_ev_per_atom": -2.539, "r2scan_gap_ev": 2.806, "hse06_gap_ev": 3.73, "relaxation": {"converged": true, "steps": 6, "energy_change_ev": -0.121, "largest_force_left_ev_per_angstrom": 0.045}, "structure_from_the_learned_potential": {"cubic_cell_side_angstrom": 9.917, "positions_angstrom": {"Al": [[6.875, 4.518, 1.85], [4.246, 0.124, 0.904], [1.565, 3.148, 5.279], [5.204, 2.267, 2.798], [5.66, 5.552, 9.126], [7.949, 9.883, 3.768], [3.584, 1.473, 7.636], [0.622, 7.999, 4.621], [0.793, 3.655, 0.729], [3.735, 4.607, 1.037], [0.398, 6.448, 7.542], [3.37, 6.493, 8.126], [2.235, 8.703, 6.681], [1.843, 3.938, 8.226], [6.208, 7.57, 1.903], [7.192, 0.42, 1.153], [4.322, 3.862, 6.443], [3.058, 0.423, 4.439], [8.998, 2.07, 8.431]], "N": [[9.227, 0.777, 7.092], [3.237, 5.84, 2.384], [7.057, 7.062, 0.242], [3.978, 6.248, 9.806], [7.41, 5.288, 8.38], [0.523, 7.977, 6.507], [1.041, 1.952, 1.401], [9.797, 6.761, 9.312], [4.595, 8.328, 1.526], [2.665, 3.009, 6.89], [7.341, 1.237, 5.005]], "O": [[6.744, 9.614, 9.545], [0.196, 9.418, 0.216], [2.08, 8.157, 8.505], [3.134, 0.517, 2.35], [3.65, 3.004, 2.156], [5.55, 9.483, 6.135], [2.015, 4.641, 4.578], [4.629, 5.094, 7.661], [7.29, 4.966, 5.49], [2.444, 3.922, 9.889], [8.012, 8.315, 7.581], [5.643, 1.146, 1.517], [8.397, 4.791, 0.963], [4.748, 1.225, 4.288], [3.0, 0.354, 6.402], [8.762, 0.62, 2.325], [8.03, 2.98, 7.116], [9.512, 5.163, 6.736], [7.028, 8.973, 2.58], [3.78, 0.829, 9.241], [8.54, 1.515, 0.131], [5.552, 4.406, 0.647], [0.271, 3.299, 8.9], [5.674, 7.623, 7.939], [9.805, 2.672, 5.194], [1.93, 5.61, 7.697], [1.925, 7.784, 1.114], [2.102, 8.908, 4.645], [3.626, 7.556, 6.617], [0.924, 4.516, 2.185], [8.955, 8.954, 4.883], [5.148, 2.141, 6.724], [4.853, 4.503, 4.9], [5.798, 7.061, 5.205], [2.134, 1.921, 4.062], [0.739, 6.695, 3.584], [6.433, 5.972, 2.98], [6.576, 3.261, 2.957]], "Si": [[5.206, 7.938, 6.4], [8.003, 4.686, 6.931], [2.372, 1.959, 2.407], [6.05, 5.544, 4.594], [9.116, 9.062, 6.644], [8.327, 5.943, 9.705], [1.758, 5.47, 3.201], [9.78, 0.85, 1.063], [5.77, 1.091, 5.593], [8.63, 1.895, 5.91], [3.439, 7.132, 1.275], [6.94, 8.205, 8.843], [0.981, 8.01, 9.761]]}}, "structure_relaxed_by_dft": {"cubic_cell_side_angstrom": 9.917, "positions_angstrom": {"Al": [[6.889, 4.508, 1.87], [4.235, 0.104, 0.91], [1.552, 3.168, 5.272], [5.194, 2.286, 2.777], [5.656, 5.535, 9.138], [7.959, 9.884, 3.757], [3.577, 1.454, 7.635], [0.628, 7.959, 4.615], [0.785, 3.67, 0.746], [3.736, 4.624, 1.039], [0.413, 6.435, 7.543], [3.379, 6.485, 8.142], [2.238, 8.701, 6.68], [1.848, 3.935, 8.237], [6.211, 7.577, 1.915], [7.183, 0.426, 1.145], [4.295, 3.877, 6.42], [3.039, 0.416, 4.41], [8.999, 2.069, 8.423]], "N": [[9.246, 0.784, 7.073], [3.202, 5.836, 2.371], [7.068, 7.077, 0.253], [3.988, 6.254, 9.813], [7.412, 5.279, 8.396], [0.526, 7.962, 6.499], [1.063, 1.938, 1.35], [9.823, 6.733, 9.316], [4.601, 8.328, 1.548], [2.659, 3.002, 6.893], [7.345, 1.239, 4.996]], "O": [[6.748, 9.633, 9.53], [0.173, 9.398, 0.226], [2.074, 8.179, 8.506], [3.115, 0.515, 2.368], [3.637, 3.006, 2.153], [5.54, 9.473, 6.072], [2.007, 4.687, 4.631], [4.639, 5.084, 7.652], [7.274, 4.958, 5.512], [2.417, 3.97, 9.902], [8.033, 8.329, 7.592], [5.631, 1.151, 1.508], [8.407, 4.812, 0.988], [4.739, 1.238, 4.269], [3.0, 0.35, 6.387], [8.772, 0.639, 2.317], [8.036, 2.977, 7.111], [9.518, 5.153, 6.734], [7.043, 8.982, 2.574], [3.76, 0.812, 9.241], [8.541, 1.517, 0.123], [5.563, 4.407, 0.674], [0.265, 3.304, 8.899], [5.688, 7.664, 7.947], [9.792, 2.679, 5.168], [1.945, 5.6, 7.69], [1.949, 7.823, 1.115], [2.102, 8.885, 4.636], [3.633, 7.553, 6.631], [0.936, 4.414, 2.27], [8.963, 8.963, 4.879], [5.146, 2.129, 6.711], [4.847, 4.502, 4.883], [5.8, 7.042, 5.224], [2.116, 1.93, 4.054], [0.712, 6.683, 3.537], [6.437, 5.965, 2.992], [6.582, 3.25, 2.972]], "Si": [[5.212, 7.933, 6.409], [8.007, 4.704, 6.941], [2.361, 1.967, 2.396], [6.05, 5.536, 4.604], [9.128, 9.058, 6.638], [8.331, 5.955, 9.718], [1.749, 5.456, 3.214], [9.785, 0.852, 1.046], [5.763, 1.094, 5.567], [8.627, 1.908, 5.901], [3.443, 7.137, 1.289], [6.954, 8.215, 8.853], [0.991, 8.007, 9.769]]}}, "run_times": ["a learned potential's quench at 7 K/ps in LAMMPS, 4 melts to a run, 4 runs (399 to 402 atoms): 3,835 to 3,866 s each on 4 vCPUs (AMD EPYC).", "a learned potential's quench of 6 small cells in LAMMPS (81 atoms): 208 s on 4 vCPUs (Intel Xeon).", "r²SCAN relaxation, 6 runs (78 to 81 atoms): 27 to 40 s each on 16 vCPUs (AMD EPYC, Intel Xeon).", "r²SCAN single point, 6 runs (78 to 81 atoms): 5 to 10 s each on 16 vCPUs (AMD EPYC).", "HSE06 single point, 6 runs (78 to 81 atoms): 10 to 21 s each on 16 vCPUs (AMD EPYC, Intel Xeon)."]}